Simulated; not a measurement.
{"material": "P4₂/mnm TaO₂(110) on Pnma SrY₂O₄(100)", "family": "metals on semiconductors and insulators", "design": {"substrate": "SrY2O4", "film": "TaO2", "fit": 1}, "method": "One abrupt interface between two stoichiometric slabs in vacuum, at 0 K, with the film strained to the substrate. Indices are on the axes of each space group's standard setting. Each crystal was relaxed beforehand in r²SCAN+rVV10 in VASP. The learned potential PET-MAD ranked its faces and endings, and with D3 chose the arrangement, and but for magnetic metals and some other magnets set the film's thinning and inner displacements and each slab's far face, which DFT holds as they are. r²SCAN+rVV10 in our DFT code (PAW, 480 eV, dipole correction) relaxed up to 6 Å on each side of the interface, and the same atoms of each slab alone, for up to three pairs of endings. The values are those of the pair with the highest work of separation less the cost of its two cuts, which is the potential's less what the bare slabs gain in DFT. Band edges are those of the unstrained bulk crystals in HSE06, plus any spin–orbit shift from r²SCAN in VASP, lined up by the atoms' potentials in each slab's middle, and followed to the interface along any field there.", "check_against_measurements": {"summary": "The barriers were compared with published measurements on 249 pairs, whatever face was measured and with a pair's two barriers related by its measured gap, and were 0.45 eV off for electrons and 0.53 for holes (root mean square), with the largest misses on wide gaps. Their differences between two substrates under one metal beat predicting none, though for electrons only narrowly without the gaps of over 5 eV, but those between two metals on one substrate didn't: they were 0.44 eV off against 0.38, though 70% of those measured at 0.2 eV or more had the right sign. The works were compared with those of 62 pairs, mostly from liquid drops on ceramics or glass and then raised by 28% (the median by which the solid metals' calculated surface energies exceed their liquids' measured surface tensions), and were 0.76 J/m² too high on average, most of all on nitrides, SiC and diamond, and their differences were worse than predicting none (1.04 against 0.54 J/m²). The dipole is unchecked. Where two metals' barriers were calculated to differ by 0.65 eV or more, the measured difference was typically a third of that, so a ranking of metals is the calculation's, and may not hold in real contacts. The 25 electron barriers that were calculated at 0.6 eV or less, with 1.5 eV or more for holes, were 0.5 eV too low on average. About a fifth of the library was added after this comparison: most of its magnets, ordered alloys and semimetals, every crystal of over 24 atoms, and those with Pr, Nd or a noble gas. Eleven electron barriers with those metals, seven of them Cr's, were then 0.77 eV off, or 0.43 without Cr on BN, which was 2.2 eV too low. Three more were stopped unfinished.", "properties": {"electron barrier": {"bar": "missed, with an error in a change of substrate of 0.63 eV, against a bar of 0.40 and 1.31 for predicting no change", "least_change_taken_as_resolved": "0.65 eV"}, "hole barrier": {"bar": "missed, with an error in a change of substrate of 0.80 eV, against a bar of 0.40 and 1.71 for predicting no change", "least_change_taken_as_resolved": "0.8 eV"}}, "failed": {"a barrier's change between two metals on one substrate": "an error of 0.44 eV, against a bar of 0.40 and 0.38 for predicting no change", "work of separation": "an error in a change of 1.04 J/m², against a bar of 0.45 and 0.54 for predicting no change"}}, "known_limit": "Against measurements of liquid metals on crystals with a gap, this method's works of separation did worse than predicting no change. They are those of ideal, clean faces, and can be many times the measured ones, above all on diamond, SiC and nitrides.", "warnings": ["Only those faces of SrY₂O₄ that have small cells were tried, so it may have one of lower energy.", "Nothing tests how far the two crystals would react in time, or whether this interface could be grown. Other faces, endings or oxygen contents can give very different values."], "caution": "Some of these results are doubtful; see the notes after them.", "substrate": {"formula": "SrY2O4", "space_group": "Pnma", "lattice_lengths_A": [10.03, 3.404, 11.889], "face": "(100)", "cells_in_the_ending": 1, "outer_planes_before_relaxing": "Sr, O at 0.4 Å, O at 1.2 Å, Y₂O at 1.7 Å (the cut goes through a plane of Sr₂, and leaves it partly filled, with Sr)", "on_the_relaxed_bare_face": "each element's outermost atom lies at a depth of 0.0 Å for Sr, 0.2 Å for O and 1.4 Å for Y", "hse06_gap_eV": 5.3, "r2scan_rvv10_gap_without_spin_orbit_coupling_eV": 4.25, "spin_orbit_coupling_included": true, "bare_ionisation_energy_eV": 5.04, "bare_electron_affinity_eV": -0.26}, "film": {"formula": "TaO2", "space_group": "P4_2/mnm", "lattice_lengths_A": [4.948, 4.948, 2.853], "face": "(110)", "cells_in_the_ending": 1, "outer_planes_before_relaxing": "O, Ta₂O₂ at 1.5 Å", "on_the_relaxed_bare_face": "each element's outermost atom lies at a depth of 0.0 Å for O and 1.1 Å for Ta", "note": "The lattice lengths are the unstrained crystal's, and the bare levels the strained film's.", "bare_work_function_eV": 4.33}, "fit": "4 cells of TaO₂(110) on 2 of SrY₂O₄(100), with [1-10] along [010], in 80.9 Å² and 208 atoms; the film is strained by +4.2% and −2.7% in the plane and −1.9% along its normal", "values": {"electron_barrier_eV": 2.23, "hole_barrier_eV": 3.07, "work_of_separation_J_per_m2": 1.18, "shortest_distance_across_A": 1.94, "interface_dipole_eV": 2.35}, "standard_errors": {}, "definitions": {"electron_barrier_eV": "The substrate's conduction edge less the Fermi level.", "hole_barrier_eV": "The Fermi level less the substrate's valence edge.", "work_of_separation_J_per_m2": "The energy to part the interface into two relaxed slabs, with the film still strained.", "shortest_distance_across_A": "The shortest distance between an atom of the substrate and one of the film.", "interface_dipole_eV": "How far joining raises the film's levels against the substrate's, from where a common vacuum level puts them."}, "search": ["the learned potential PET-MAD, with D3's dispersion, relaxed 32 placings, and has a work of separation of 1.18 J/m² for this one", "SrY₂O₄ ends, before relaxing and in one cell of its face, in Sr, O at 0.4 Å, O at 1.2 Å, Y₂O at 1.7 Å (the cut goes through a plane of Sr₂, and leaves it partly filled, with Sr)", "TaO₂ ends, before relaxing and in one cell of its face, in O, Ta₂O₂ at 1.5 Å"], "other_endings": [], "bonding": "shortest distance across 1.94 Å (Ta–O, the film's atom first); contacts within 1.17 times their covalent radii and 0.7 Å of both atoms' shortest: Ta–O 2.5 per nm² at 1.94–1.96 Å, O–Sr 8.6 per nm² at 2.41–2.97 Å", "structure": {"cell_A": [[6.808, 0.0, 0.0], [0.0, 11.888, 0.0], [0.0, 0.0, 48.0]], "symbols": "Sr O O Y Y O O O O Y Y O O Sr Sr O O Y Y O O O O Y Y O O Sr Sr O O Y Y O O O O Y Y O O Sr Sr O O Y Y O O O O Y Y O O Sr Sr O O Y Y O O O O Y Y O O Sr Sr O O Y Y O O O O Y Y O O Sr Sr O O Y Y O O O O Y Y O O Sr Sr O O Y Y O O O O Y Y O O Sr O Ta Ta O O O O Ta Ta O O O O Ta Ta O O O O Ta Ta O O O O Ta Ta O O O O Ta Ta O O O O Ta Ta O O O O Ta Ta O O O O Ta Ta O O O O Ta Ta O O O O Ta Ta O O O O Ta Ta O O O O Ta Ta O O O O Ta Ta O O O O Ta Ta O O O O Ta Ta O O O", "substrate_atoms": 112, "positions_from_the_learned_potential_A": [[2.56, 1.92, 7.06], [0.85, 3.63, 7.3], [0.85, 0.22, 7.96], [2.55, 4.66, 8.52], [2.55, 10.6, 8.68], [2.55, 6.8, 8.67], [0.85, 9.46, 9.3], [2.55, 2.53, 9.5], [0.85, 4.97, 10.09], [0.85, 1.36, 10.15], [0.85, 7.28, 9.96], [2.55, 11.65, 10.57], [2.55, 8.06, 11.47], [0.85, 10.02, 11.85], [2.55, 4.23, 11.84], [0.85, 2.06, 12.24], [0.85, 5.71, 13.09], [2.55, 1.33, 13.58], [2.55, 7.26, 13.58], [2.55, 10.97, 13.6], [0.85, 8.52, 14.21], [2.55, 3.37, 14.5], [0.85, 0.92, 15.11], [0.85, 4.63, 15.13], [0.85, 10.56, 15.13], [2.55, 6.18, 15.62], [2.55, 9.8, 16.48], [0.85, 7.73, 16.84], [2.55, 1.78, 16.89], [0.85, 3.86, 17.25], [0.85, 0.23, 18.1], [2.55, 4.62, 18.59], [2.55, 10.57, 18.6], [2.55, 6.87, 18.62], [0.85, 9.32, 19.22], [2.55, 2.57, 19.52], [0.85, 5.02, 20.12], [0.85, 1.31, 20.14], [0.85, 7.27, 20.15], [2.55, 11.66, 20.64], [2.55, 8.03, 21.53], [0.86, 10.14, 21.82], [2.53, 4.12, 21.89], [0.86, 2.09, 22.23], [0.84, 5.71, 23.19], [2.59, 1.34, 23.69], [2.51, 7.24, 23.64], [2.61, 10.81, 23.65], [0.81, 8.44, 24.45], [2.51, 3.45, 24.42], [0.91, 0.82, 24.97], [0.83, 4.57, 25.19], [0.95, 10.6, 25.15], [2.5, 6.08, 25.65], [2.31, 9.45, 27.15], [0.6, 7.53, 26.77], [5.96, 1.92, 7.06], [4.26, 3.63, 7.3], [4.25, 0.22, 7.96], [5.96, 4.66, 8.52], [5.96, 10.6, 8.68], [5.96, 6.8, 8.67], [4.26, 9.46, 9.3], [5.96, 2.53, 9.5], [4.25, 4.97, 10.09], [4.26, 1.36, 10.15], [4.26, 7.28, 9.96], [5.96, 11.65, 10.57], [5.96, 8.06, 11.47], [4.25, 10.02, 11.85], [5.96, 4.23, 11.84], [4.25, 2.06, 12.24], [4.25, 5.71, 13.09], [5.96, 1.33, 13.58], [5.96, 7.26, 13.58], [5.96, 10.97, 13.6], [4.25, 8.52, 14.21], [5.96, 3.37, 14.5], [4.25, 0.92, 15.11], [4.25, 4.63, 15.13], [4.25, 10.56, 15.13], [5.96, 6.18, 15.62], [5.96, 9.8, 16.48], [4.25, 7.73, 16.84], [5.96, 1.78, 16.89], [4.25, 3.86, 17.25], [4.25, 0.23, 18.1], [5.96, 4.62, 18.59], [5.96, 10.57, 18.6], [5.96, 6.87, 18.62], [4.25, 9.32, 19.22], [5.96, 2.57, 19.52], [4.25, 5.02, 20.12], [4.25, 1.31, 20.14], [4.25, 7.27, 20.15], [5.96, 11.66, 20.64], [5.95, 8.03, 21.51], [4.26, 10.14, 21.78], [5.96, 4.11, 21.88], [4.28, 2.11, 22.24], [4.21, 5.69, 23.16], [6.01, 1.35, 23.72], [5.92, 7.23, 23.61], [6.02, 10.82, 23.63], [4.23, 8.42, 24.51], [5.97, 3.45, 24.38], [4.27, 0.84, 24.95], [4.26, 4.53, 25.07], [4.4, 10.61, 25.06], [5.87, 6.07, 25.57], [6.07, 10.56, 26.57], [4.07, 7.44, 26.8], [2.22, 9.45, 40.94], [5.64, 9.44, 39.41], [2.24, 10.94, 39.75], [4.3, 10.93, 39.88], [0.17, 10.93, 39.86], [2.22, 9.45, 38.27], [5.58, 9.46, 37.55], [2.2, 9.46, 36.18], [5.6, 10.94, 36.09], [0.78, 10.94, 36.23], [3.61, 10.94, 36.2], [5.6, 9.46, 34.72], [2.2, 9.46, 34.14], [5.62, 9.34, 32.52], [2.2, 10.83, 32.69], [4.23, 10.91, 32.65], [0.18, 10.93, 32.7], [2.21, 9.48, 31.13], [5.73, 9.67, 30.56], [2.33, 9.56, 29.07], [5.79, 10.79, 28.46], [0.83, 11.05, 29.02], [3.86, 11.01, 28.99], [5.53, 8.93, 28.1], [2.22, 0.53, 40.94], [5.64, 0.53, 39.41], [2.24, 2.02, 39.75], [4.3, 2.02, 39.88], [0.17, 2.02, 39.86], [2.22, 0.53, 38.27], [5.58, 0.54, 37.55], [2.2, 0.54, 36.18], [5.6, 2.02, 36.09], [0.78, 2.03, 36.23], [3.61, 2.03, 36.2], [5.6, 0.54, 34.72], [2.2, 0.54, 34.14], [5.61, 0.6, 32.52], [2.19, 2.14, 32.74], [4.12, 1.92, 32.72], [0.26, 1.95, 32.77], [2.19, 0.52, 31.31], [5.7, 0.7, 30.63], [2.36, 0.44, 29.46], [5.71, 2.07, 29.11], [0.99, 1.85, 28.95], [3.62, 1.98, 29.18], [5.59, 0.71, 27.85], [2.22, 3.51, 40.94], [5.64, 3.5, 39.41], [2.24, 4.99, 39.75], [4.3, 4.99, 39.88], [0.17, 4.99, 39.86], [2.22, 3.51, 38.27], [5.58, 3.51, 37.55], [2.2, 3.51, 36.18], [5.6, 5.0, 36.09], [0.78, 5.0, 36.23], [3.61, 5.0, 36.2], [5.6, 3.51, 34.72], [2.2, 3.51, 34.14], [5.58, 3.38, 32.66], [2.16, 4.89, 32.65], [4.19, 4.97, 32.72], [0.16, 4.97, 32.74], [2.19, 3.31, 31.17], [5.65, 3.46, 30.68], [2.08, 3.63, 29.25], [6.28, 4.92, 29.33], [1.12, 4.98, 27.97], [3.48, 5.0, 29.04], [5.62, 3.58, 27.97], [2.22, 6.48, 40.94], [5.64, 6.47, 39.41], [2.24, 7.97, 39.75], [4.3, 7.96, 39.88], [0.17, 7.96, 39.86], [2.22, 6.48, 38.27], [5.58, 6.49, 37.55], [2.2, 6.48, 36.18], [5.6, 7.97, 36.09], [0.78, 7.97, 36.23], [3.61, 7.97, 36.2], [5.6, 6.48, 34.72], [2.2, 6.48, 34.14], [5.57, 6.59, 32.69], [2.19, 8.16, 32.67], [4.11, 7.96, 32.86], [0.28, 7.89, 32.85], [2.2, 6.55, 31.42], [5.61, 6.14, 30.8], [2.06, 6.26, 29.55], [5.61, 7.86, 29.76], [0.9, 7.98, 29.29], [3.61, 7.92, 29.43], [5.73, 6.47, 28.3]], "relaxed_positions_A": [[2.56, 1.92, 7.06], [0.85, 3.63, 7.3], [0.85, 0.22, 7.96], [2.55, 4.66, 8.52], [2.55, 10.6, 8.68], [2.55, 6.8, 8.67], [0.85, 9.46, 9.3], [2.55, 2.53, 9.5], [0.85, 4.97, 10.09], [0.85, 1.36, 10.15], [0.85, 7.28, 9.96], [2.55, 11.65, 10.57], [2.55, 8.06, 11.47], [0.85, 10.02, 11.85], [2.55, 4.23, 11.84], [0.85, 2.06, 12.24], [0.85, 5.71, 13.09], [2.55, 1.33, 13.58], [2.55, 7.26, 13.58], [2.55, 10.97, 13.6], [0.85, 8.52, 14.21], [2.55, 3.37, 14.5], [0.85, 0.92, 15.11], [0.85, 4.63, 15.13], [0.85, 10.56, 15.13], [2.55, 6.18, 15.62], [2.55, 9.8, 16.48], [0.85, 7.73, 16.84], [2.55, 1.78, 16.89], [0.85, 3.86, 17.25], [0.85, 0.23, 18.1], [2.55, 4.62, 18.59], [2.55, 10.57, 18.6], [2.55, 6.87, 18.62], [0.85, 9.32, 19.22], [2.55, 2.57, 19.52], [0.85, 5.02, 20.12], [0.85, 1.31, 20.14], [0.85, 7.27, 20.15], [2.55, 11.66, 20.64], [2.55, 8.03, 21.53], [0.86, 10.13, 21.83], [2.54, 4.11, 21.89], [0.86, 2.09, 22.23], [0.84, 5.7, 23.18], [2.59, 1.34, 23.69], [2.52, 7.24, 23.64], [2.63, 10.84, 23.65], [0.81, 8.46, 24.38], [2.53, 3.46, 24.42], [0.91, 0.85, 24.98], [0.83, 4.58, 25.15], [0.94, 10.62, 25.13], [2.47, 6.11, 25.66], [2.46, 9.54, 27.07], [0.57, 7.6, 26.69], [5.96, 1.92, 7.06], [4.26, 3.63, 7.3], [4.25, 0.22, 7.96], [5.96, 4.66, 8.52], [5.96, 10.6, 8.68], [5.96, 6.8, 8.67], [4.26, 9.46, 9.3], [5.96, 2.53, 9.5], [4.25, 4.97, 10.09], [4.26, 1.36, 10.15], [4.26, 7.28, 9.96], [5.96, 11.65, 10.57], [5.96, 8.06, 11.47], [4.25, 10.02, 11.85], [5.96, 4.23, 11.84], [4.25, 2.06, 12.24], [4.25, 5.71, 13.09], [5.96, 1.33, 13.58], [5.96, 7.26, 13.58], [5.96, 10.97, 13.6], [4.25, 8.52, 14.21], [5.96, 3.37, 14.5], [4.25, 0.92, 15.11], [4.25, 4.63, 15.13], [4.25, 10.56, 15.13], [5.96, 6.18, 15.62], [5.96, 9.8, 16.48], [4.25, 7.73, 16.84], [5.96, 1.78, 16.89], [4.25, 3.86, 17.25], [4.25, 0.23, 18.1], [5.96, 4.62, 18.59], [5.96, 10.57, 18.6], [5.96, 6.87, 18.62], [4.25, 9.32, 19.22], [5.96, 2.57, 19.52], [4.25, 5.02, 20.12], [4.25, 1.31, 20.14], [4.25, 7.27, 20.15], [5.96, 11.66, 20.64], [5.95, 8.03, 21.5], [4.26, 10.14, 21.82], [5.95, 4.08, 21.87], [4.28, 2.11, 22.24], [4.21, 5.69, 23.16], [6.0, 1.35, 23.74], [5.92, 7.22, 23.59], [6.01, 10.85, 23.65], [4.25, 8.43, 24.47], [5.96, 3.46, 24.36], [4.27, 0.84, 24.98], [4.26, 4.53, 25.09], [4.38, 10.61, 25.13], [5.88, 6.08, 25.54], [6.11, 10.48, 26.58], [4.1, 7.43, 26.8], [2.37, 9.36, 40.98], [5.78, 9.36, 39.45], [2.38, 10.85, 39.79], [4.44, 10.85, 39.92], [0.31, 10.85, 39.9], [2.36, 9.36, 38.31], [5.72, 9.37, 37.59], [2.34, 9.37, 36.22], [5.74, 10.85, 36.13], [0.92, 10.86, 36.27], [3.75, 10.86, 36.24], [5.75, 9.37, 34.76], [2.34, 9.37, 34.18], [5.81, 9.23, 32.46], [2.41, 10.72, 32.71], [4.41, 10.88, 32.66], [0.39, 10.87, 32.74], [2.31, 9.42, 31.11], [5.86, 9.61, 30.54], [2.46, 9.55, 29.01], [5.87, 10.74, 28.5], [0.92, 10.96, 29.05], [3.97, 10.97, 29.08], [5.56, 8.88, 28.14], [2.37, 0.45, 40.98], [5.78, 0.44, 39.45], [2.38, 1.94, 39.79], [4.44, 1.93, 39.92], [0.31, 1.93, 39.9], [2.36, 0.45, 38.31], [5.72, 0.46, 37.59], [2.34, 0.45, 36.22], [5.74, 1.94, 36.13], [0.92, 1.94, 36.27], [3.75, 1.94, 36.24], [5.75, 0.45, 34.76], [2.34, 0.45, 34.18], [5.84, 0.38, 32.48], [2.36, 2.09, 32.72], [4.38, 1.78, 32.78], [0.27, 1.99, 32.76], [2.33, 0.47, 31.34], [5.84, 0.63, 30.64], [2.44, 0.38, 29.47], [5.78, 2.1, 29.07], [1.06, 1.76, 28.88], [3.66, 1.95, 29.17], [5.69, 0.65, 27.87], [2.37, 3.42, 40.98], [5.78, 3.41, 39.45], [2.38, 4.91, 39.79], [4.44, 4.9, 39.92], [0.31, 4.9, 39.9], [2.36, 3.42, 38.31], [5.72, 3.43, 37.59], [2.34, 3.43, 36.22], [5.74, 4.91, 36.13], [0.92, 4.91, 36.27], [3.75, 4.91, 36.24], [5.75, 3.43, 34.76], [2.34, 3.42, 34.18], [5.53, 3.45, 32.66], [2.34, 4.75, 32.72], [4.34, 5.01, 32.92], [0.25, 4.84, 32.72], [2.24, 3.39, 31.15], [5.55, 3.4, 30.74], [1.99, 3.57, 29.22], [6.24, 4.9, 29.39], [1.1, 5.04, 28.1], [3.37, 4.97, 29.05], [5.58, 3.58, 27.93], [2.37, 6.39, 40.98], [5.78, 6.38, 39.45], [2.38, 7.88, 39.79], [4.44, 7.87, 39.92], [0.31, 7.87, 39.9], [2.36, 6.39, 38.31], [5.72, 6.4, 37.59], [2.34, 6.4, 36.22], [5.74, 7.88, 36.13], [0.92, 7.88, 36.27], [3.75, 7.88, 36.24], [5.75, 6.4, 34.76], [2.34, 6.4, 34.18], [5.77, 6.54, 32.62], [2.37, 8.08, 32.68], [4.3, 7.86, 32.85], [0.47, 7.83, 32.97], [2.31, 6.38, 31.46], [5.31, 6.02, 30.79], [2.02, 6.31, 29.57], [5.85, 7.72, 29.75], [1.01, 8.03, 29.1], [3.59, 7.83, 29.37], [5.72, 6.43, 28.26]], "largest_force_eV_per_A": 0.058}, "notes_on_the_results": {"warnings": ["SrY₂O₄'s bare levels, and so the dipole, are those of its partly filled plane, and may be far from a real surface's. So may the line-up, where the crystals hardly bond.", "The joined cell has rearranged, moving an atom of O in TaO₂ by 1.2 Å, and another search could end elsewhere.", "Alone, the slab of TaO₂ has rearranged, moving an atom of O by 1.3 Å, much as in the joined cell. Its bare levels are that slab's, and the work is measured against it."]}, "run_times": ["structure search with the learned potential PET-MAD and D3 (208 atoms): 474 s on 16 vCPUs (AMD EPYC).", "r²SCAN+rVV10 potentials and edges of a bulk crystal in our DFT code (28 atoms): 9 s on 16 vCPUs (AMD EPYC).", "HSE06 band edges of a bulk crystal in our DFT code (28 atoms): 7 s on 60 vCPUs (AMD EPYC).", "r²SCAN+rVV10 relaxation of a slab in our DFT code, 3 runs (96 to 208 atoms): 127 to 3,711 s each on 16 vCPUs (AMD EPYC).", "r²SCAN+rVV10 single point of a slab in our DFT code (208 atoms): 444 s on 60 vCPUs (AMD EPYC).", "r²SCAN+rVV10 single point of a slab in our DFT code, 2 runs (96 to 112 atoms): 118 to 245 s each on 16 vCPUs (AMD EPYC, Intel Xeon)."]}